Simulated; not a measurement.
{"subject": "Diffusion of Nb along the Σ3 (112)[1-10] symmetric tilt boundary of Mo (bcc)", "series": ["Solutes and the host's own atoms diffusing along the Σ3 (112)[1-10] symmetric tilt boundary of Mo (bcc), in which the moving element changes", "Diffusion of Nb along grain boundaries of Mo (bcc), in which the boundary changes", "Diffusion of Nb along the Σ3 (112)[1-10] symmetric tilt boundary of metals, in which the host changes"], "method": "Plane-wave PAW r²SCAN, at a cutoff of 450 eV, with no spin–orbit coupling, zero-point energy, tunnelling or entropy. The periodic cell has 120 sites and one defect, 8.9 Å from its images. Its size is fixed, as are the atoms at its second boundary, 12.9 Å away. The perfect crystal's cell has 128 sites, and meshes that are about as dense. A learned potential proposed the defect's forms and the hops between them, some of several atoms at once, within about 4.5 Å of the boundary. An optimiser of ours then relaxed on r²SCAN's forces the forms that might be lowest, and the forms and saddles of the lowest routes, aiming at 0.03 eV/Å, on 6 k-points and with a Gaussian smearing of 0.25 eV. Those runs had no spin. It passed by those of the host's hops that the potential, corrected by the case's DFT results, put about 0.3 eV or more under their route's top. Hops in which atoms pass from site to site in a ring round the cell were left out. Each relaxed hop was traced from end to end, in steps that move no atom by more than about 1 Å, so a short one may have no points but its ends and its top. No frequencies were calculated. Each energy is a single point on 30 k-points, with a search for lower electronic states, extrapolated from a smearing of 0.15 eV. There the program solves a few k-points and interpolates to the rest, and the search's trials take a coarser mesh. The other methods are such single points on r²SCAN's deciding structures, on 30 k-points, scaled to their own volume of Mo: PBEsol (300 eV, lengths × 0.9932) and RPBE (300 eV, lengths × 1.008). Lengths, charges and moments are r²SCAN's. A route is a chain of hops that carries Nb on without end, at least partly along the named direction, and its migration barrier is its highest point over that defect's lowest form. A guest and its vacancy or extra atom travel together, within about half the cell's width, so routes on which they part are left out. Each activation energy counts from the lowest state in its own cell, so where the boundary binds the mover it can have a higher one than the crystal and still carry more. An activation energy adds the cost of forming that defect from the lowest state of Nb in the same cell, with the host's atoms taken from or given to the perfect crystal.", "known_errors": "In random cases without a gap, a second search, twice as hard and on another potential, changed the easiest direction's value by 0.03 eV on average (2% of the mean value), and by over 0.1 eV in 4 of 32, and the other direction's by 0.02 eV on average (1% of the mean value), and by over 0.1 eV in 3 of 32. In tests, mostly of metals' grain boundaries, a new search in a cell of about twice the area changed the easiest direction's value by 0.15 eV on average (8% of the mean value), and by over 0.1 eV in 7 of 12, and the other direction's by 0.13 eV on average (6% of the mean value), and by over 0.1 eV in 3 of 11. One ordered boundary or interface at 0 K isn't a real one, which is more disordered and has many routes.", "lab_check": "This sort missed its lab check, of activation energies in metals. Differences between guests in one metal were off by 0.41 eV, or 148% of their measured size. Differences between metals' self-diffusion were off by 0.50 eV, or 54% of their measured size. Most guests' measurements are of the triple product, which includes segregation, and were compared with the route's top over the guest in the perfect crystal. The median of three of our higher-energy boundaries stood for a polycrystal. Each was taken in its easiest direction, though a real polycrystal needs the harder ones too.", "clean_boundary": {"method": "r²SCAN", "crystal": "bcc", "sigma": 3, "disorientation_deg": 60.0, "energy_J_m2": 0.627, "excess_volume_A": 0.07, "work_of_separation_J_m2": 5.64, "roomiest_hole_radius_A": 1.95, "roomiest_hole_radius_in_the_bulk_A": 1.76, "repeat_in_coincidence_cells": 1, "found_by": "A search of 3,682 trials on interatomic potentials, ranked by the learned PET-MAD, varied the grains' slide, the boundary's number of atoms and its repeat, at the crystal's composition. r²SCAN relaxed the lowest candidates, and this is the lowest of those that ended soundly, or the simplest that ties with it."}, "in_the_perfect_crystal": [{"defect": "Nb on a site", "searched": {"PET-MAD": {"starts": 5, "forms": 1}, "r²SCAN": {"forms": 1}}, "forms": [{"form": "A", "Nb": {"neighbours_A": {"Mo": [2.75, 2.75, 2.75, 2.75, 2.75, 2.75, 2.75, 2.75, 3.16, 3.16, 3.16, 3.16, 3.16, 3.16]}, "next_atom_beyond_those_A": 4.46, "Voronoi_volume_A3": 15.9, "from_the_nearest_Mo_site_A": 0.0, "Bader_charge_e": 0.69}, "over_the_lowest_form_eV": {"r²SCAN": 0.0}}], "lowest_form_over_the_lowest_state_of_Nb_here_eV": {"r²SCAN": 0.0, "PBEsol": 0.0, "RPBE": 0.0}}, {"defect": "Nb in place of Mo, with one Mo vacancy", "searched": {"PET-MAD": {"starts": 25, "forms": 5, "paths": 16}, "r²SCAN": {"forms": 5, "paths": 3, "further_tops_looked_at": 1}}, "forms": [{"form": "A", "Nb": {"neighbours_A": {"Mo": [2.74, 2.74, 2.74, 2.74, 2.75, 2.75, 2.75, 2.75, 3.16, 3.16, 3.16, 3.16, 3.19, 3.19]}, "next_atom_beyond_those_A": 4.46, "Voronoi_volume_A3": 15.9, "from_the_nearest_Mo_site_A": 0.0, "Bader_charge_e": 0.67}, "emptiest_Mo_site_before_it_was_emptied": {"neighbours_A": {"Mo": [2.73, 2.73, 2.73, 2.73, 2.73, 2.73, 2.73, 2.73, 3.15, 3.15, 3.15, 3.15, 3.15, 3.15]}, "next_atom_beyond_those_A": 4.46, "Voronoi_volume_A3": 15.6}, "nearest_atom_to_that_site_now_A": 2.71, "Nb_to_that_A": 6.3, "over_the_lowest_form_eV": {"r²SCAN": 0.0}}, {"form": "B", "Nb": {"neighbours_A": {"Mo": [2.74, 2.75, 2.75, 2.75, 2.75, 2.75, 2.75, 2.77, 3.16, 3.16, 3.16, 3.16, 3.16, 3.17]}, "next_atom_beyond_those_A": 4.46, "Voronoi_volume_A3": 16.0, "from_the_nearest_Mo_site_A": 0.0, "Bader_charge_e": 0.69}, "emptiest_Mo_site_before_it_was_emptied": {"neighbours_A": {"Mo": [2.73, 2.73, 2.73, 2.73, 2.73, 2.73, 2.73, 2.73, 3.15, 3.15, 3.15, 3.15, 3.15, 3.15]}, "next_atom_beyond_those_A": 4.46, "Voronoi_volume_A3": 15.6}, "nearest_atom_to_that_site_now_A": 2.7, "Nb_to_that_A": 5.22, "over_the_lowest_form_eV": {"r²SCAN": 0.01}}, {"form": "C", "Nb": {"neighbours_A": {"Mo": [2.75, 2.75, 2.75, 2.75, 2.75, 2.75, 2.75, 2.75, 3.15, 3.15, 3.15, 3.15, 3.17, 3.17]}, "next_atom_beyond_those_A": 4.45, "Voronoi_volume_A3": 15.9, "from_the_nearest_Mo_site_A": 0.01, "Bader_charge_e": 0.69}, "emptiest_Mo_site_before_it_was_emptied": {"neighbours_A": {"Mo": [2.73, 2.73, 2.73, 2.73, 2.73, 2.73, 2.73, 2.73, 3.15, 3.15, 3.15, 3.15, 3.15, 3.15]}, "next_atom_beyond_those_A": 4.46, "Voronoi_volume_A3": 15.6}, "nearest_atom_to_that_site_now_A": 2.7, "Nb_to_that_A": 4.44, "over_the_lowest_form_eV": {"r²SCAN": 0.02}}, {"form": "D", "Nb": {"neighbours_A": {"Mo": [2.72, 2.72, 2.72, 2.76, 2.77, 2.77, 2.82, 3.11, 3.11, 3.11, 3.2, 3.2, 3.2]}, "next_atom_beyond_those_A": 4.36, "Voronoi_volume_A3": 17.7, "from_the_nearest_Mo_site_A": 0.09, "Bader_charge_e": 0.72}, "emptiest_Mo_site_before_it_was_emptied": {"neighbours_A": {"Mo": [2.73, 2.73, 2.73, 2.73, 2.73, 2.73, 2.73, 2.73, 3.15, 3.15, 3.15, 3.15, 3.15, 3.15]}, "next_atom_beyond_those_A": 4.46, "Voronoi_volume_A3": 15.6}, "nearest_atom_to_that_site_now_A": 2.64, "Nb_to_that_A": 2.64, "over_the_lowest_form_eV": {"r²SCAN": 0.03}}], "lowest_form_over_the_lowest_state_of_Nb_here_eV": {"r²SCAN": 3.05, "PBEsol": 2.96, "RPBE": 2.75}, "main_hops": [{"hop": 1, "between_forms": ["D", "D"], "atoms_that_move_A": [["Nb", 2.55]], "Nb_at_the_top": {"neighbours_A": {"Mo": [2.69, 2.69, 2.69, 2.7, 2.7, 2.7]}, "next_atom_beyond_those_A": 3.38, "Voronoi_volume_A3": 19.8, "Bader_charge_e": 0.71}, "top_over_its_two_ends_eV": {"r²SCAN": [1.14, 1.14]}, "top_over_the_lowest_form_eV": {"r²SCAN": 1.17}}, {"hop": 2, "between_forms": ["D", "C"], "atoms_that_move_A": [["Mo", 2.68]], "Mo_at_the_top": {"neighbours_A": {"Mo": [2.65, 2.66, 2.66, 2.7, 2.71, 2.71]}, "next_atom_beyond_those_A": 3.19, "Voronoi_volume_A3": 19.3, "Bader_charge_e": 0.1}, "top_over_its_two_ends_eV": {"r²SCAN": [1.36, 1.37]}, "top_over_the_lowest_form_eV": {"r²SCAN": 1.39}}], "lowest_route_in_any_direction": {"hops_in_a_repeat": 7, "repeat_A": 2.74, "highest_hop": 2, "migration_barrier_eV": {"r²SCAN": 1.39, "PBEsol": 1.29, "RPBE": 1.23}}}, {"defect": "Nb as an interstitial, or on a site beside an interstitial Mo atom", "not_calculated": "The learned potential put this defect's forms, and any routes that it found, over 1 eV above another's."}], "at_the_boundary": [{"defect": "Nb on a site", "searched": {"PET-MAD": {"starts": 20, "forms": 4}, "r²SCAN": {"forms": 4}}, "forms": [{"form": "A", "Nb": {"height_A": 0.0, "neighbours_A": {"Mo": [2.76, 2.77, 2.78, 2.78, 2.79, 2.79, 2.8, 2.8, 3.17, 3.17, 3.18, 3.18, 3.19, 3.2]}, "next_atom_beyond_those_A": 4.46, "Voronoi_volume_A3": 16.6, "from_the_nearest_Mo_site_A": 0.01, "Bader_charge_e": 0.69}, "over_the_lowest_form_eV": {"r²SCAN": 0.0}}, {"form": "B", "Nb": {"height_A": 3.9, "neighbours_A": {"Mo": [2.72, 2.75, 2.75, 2.75, 2.75, 2.75, 2.75, 2.76, 3.13, 3.15, 3.15, 3.15, 3.16, 3.16]}, "next_atom_beyond_those_A": 4.44, "Voronoi_volume_A3": 15.9, "from_the_nearest_Mo_site_A": 0.01, "Bader_charge_e": 0.7}, "over_the_lowest_form_eV": {"r²SCAN": 0.03}}, {"form": "C", "Nb": {"height_A": 2.61, "neighbours_A": {"Mo": [2.73, 2.73, 2.74, 2.74, 2.75, 2.76, 2.76, 2.79, 3.15, 3.15, 3.16, 3.16, 3.17, 3.19]}, "next_atom_beyond_those_A": 4.43, "Voronoi_volume_A3": 15.9, "from_the_nearest_Mo_site_A": 0.02, "Bader_charge_e": 0.68}, "over_the_lowest_form_eV": {"r²SCAN": 0.04}}], "lowest_form_over_the_lowest_state_of_Nb_here_eV": {"r²SCAN": 0.0, "PBEsol": 0.0, "RPBE": 0.0}}, {"defect": "Nb in place of Mo, with one Mo vacancy", "searched": {"PET-MAD": {"starts": 111, "forms": 92, "paths": 267}, "r²SCAN": {"forms": 13, "paths": 10, "further_tops_looked_at": 8}}, "forms": [{"form": "A", "Nb": {"height_A": 1.14, "neighbours_A": {"Mo": [2.74, 2.74, 2.75, 2.77, 2.79, 2.79, 2.89, 3.11, 3.11, 3.23, 3.23, 3.25]}, "next_atom_beyond_those_A": 3.64, "Voronoi_volume_A3": 18.7, "from_the_nearest_Mo_site_A": 0.22, "Bader_charge_e": 0.69}, "emptiest_Mo_site_before_it_was_emptied": {"height_A": 1.36, "neighbours_A": {"Mo": [2.69, 2.71, 2.71, 2.72, 2.73, 2.73, 2.77, 2.77, 3.13, 3.14, 3.14, 3.17, 3.17]}, "next_atom_beyond_those_A": 3.85, "Voronoi_volume_A3": 15.9}, "nearest_atom_to_that_site_now_A": 2.49, "Nb_to_that_A": 2.49, "over_the_lowest_form_eV": {"r²SCAN": 0.0}}, {"form": "B", "Nb": {"height_A": 1.33, "neighbours_A": {"Mo": [2.68, 2.68, 2.71, 2.81, 2.87, 2.87, 2.94, 3.03, 3.04, 3.05, 3.27, 3.28]}, "next_atom_beyond_those_A": 3.54, "Voronoi_volume_A3": 18.3, "from_the_nearest_Mo_site_A": 0.25, "Bader_charge_e": 0.68}, "emptiest_Mo_site_before_it_was_emptied": {"height_A": 1.36, "neighbours_A": {"Mo": [2.69, 2.71, 2.71, 2.72, 2.73, 2.73, 2.77, 2.77, 3.13, 3.14, 3.14, 3.17, 3.17]}, "next_atom_beyond_those_A": 3.85, "Voronoi_volume_A3": 15.9}, "nearest_atom_to_that_site_now_A": 2.48, "Nb_to_that_A": 2.48, "over_the_lowest_form_eV": {"r²SCAN": 0.13}}, {"form": "C", "Nb": {"height_A": 2.55, "neighbours_A": {"Mo": [2.72, 2.73, 2.73, 2.74, 2.76, 2.77, 2.84, 3.1, 3.11, 3.13, 3.19, 3.21, 3.21]}, "next_atom_beyond_those_A": 4.3, "Voronoi_volume_A3": 17.7, "from_the_nearest_Mo_site_A": 0.1, "Bader_charge_e": 0.7}, "emptiest_Mo_site_before_it_was_emptied": {"height_A": 1.36, "neighbours_A": {"Mo": [2.69, 2.71, 2.71, 2.72, 2.73, 2.73, 2.77, 2.77, 3.13, 3.14, 3.14, 3.17, 3.17]}, "next_atom_beyond_those_A": 3.85, "Voronoi_volume_A3": 15.9}, "nearest_atom_to_that_site_now_A": 2.57, "Nb_to_that_A": 2.61, "over_the_lowest_form_eV": {"r²SCAN": 0.16}}, {"form": "D", "Nb": {"height_A": 1.33, "neighbours_A": {"Mo": [2.69, 2.71, 2.76, 2.77, 2.77, 2.78, 2.84, 3.1, 3.11, 3.19, 3.21, 3.22]}, "next_atom_beyond_those_A": 3.67, "Voronoi_volume_A3": 18.1, "from_the_nearest_Mo_site_A": 0.09, "Bader_charge_e": 0.71}, "emptiest_Mo_site_before_it_was_emptied": {"height_A": 1.36, "neighbours_A": {"Mo": [2.69, 2.71, 2.71, 2.72, 2.73, 2.73, 2.77, 2.77, 3.13, 3.14, 3.14, 3.17, 3.17]}, "next_atom_beyond_those_A": 3.85, "Voronoi_volume_A3": 15.9}, "nearest_atom_to_that_site_now_A": 2.57, "Nb_to_that_A": 2.64, "over_the_lowest_form_eV": {"r²SCAN": 0.16}}, {"form": "E", "Nb": {"height_A": 1.31, "neighbours_A": {"Mo": [2.73, 2.74, 2.74, 2.75, 2.75, 2.75, 2.8, 2.8, 3.15, 3.16, 3.16, 3.16, 3.16]}, "next_atom_beyond_those_A": 3.81, "Voronoi_volume_A3": 16.3, "from_the_nearest_Mo_site_A": 0.05, "Bader_charge_e": 0.66}, "emptiest_Mo_site_before_it_was_emptied": {"height_A": 1.36, "neighbours_A": {"Mo": [2.69, 2.71, 2.71, 2.72, 2.73, 2.73, 2.77, 2.77, 3.13, 3.14, 3.14, 3.17, 3.17]}, "next_atom_beyond_those_A": 3.85, "Voronoi_volume_A3": 15.9}, "nearest_atom_to_that_site_now_A": 2.57, "Nb_to_that_A": 5.18, "over_the_lowest_form_eV": {"r²SCAN": 0.19}}, {"form": "F", "Nb": {"height_A": 1.31, "neighbours_A": {"Mo": [2.71, 2.73, 2.74, 2.74, 2.75, 2.78, 2.82, 2.82, 3.14, 3.14, 3.15, 3.17, 3.17]}, "next_atom_beyond_those_A": 3.71, "Voronoi_volume_A3": 16.3, "from_the_nearest_Mo_site_A": 0.07, "Bader_charge_e": 0.62}, "emptiest_Mo_site_before_it_was_emptied": {"height_A": 1.36, "neighbours_A": {"Mo": [2.69, 2.71, 2.71, 2.72, 2.73, 2.73, 2.77, 2.77, 3.13, 3.14, 3.14, 3.17, 3.17]}, "next_atom_beyond_those_A": 3.85, "Voronoi_volume_A3": 15.9}, "nearest_atom_to_that_site_now_A": 2.56, "Nb_to_that_A": 3.85, "over_the_lowest_form_eV": {"r²SCAN": 0.27}}, {"form": "G", "Nb": {"height_A": 1.38, "neighbours_A": {"Mo": [2.71, 2.73, 2.74, 2.76, 2.8, 2.81, 2.93, 3.04, 3.06, 3.13, 3.16, 3.25]}, "next_atom_beyond_those_A": 3.7, "Voronoi_volume_A3": 18.2, "from_the_nearest_Mo_site_A": 0.15, "Bader_charge_e": 0.68}, "emptiest_Mo_site_before_it_was_emptied": {"height_A": 2.61, "neighbours_A": {"Mo": [2.71, 2.71, 2.72, 2.73, 2.73, 2.73, 2.73, 2.76, 3.14, 3.14, 3.14, 3.14, 3.15, 3.19]}, "next_atom_beyond_those_A": 4.44, "Voronoi_volume_A3": 15.6}, "nearest_atom_to_that_site_now_A": 2.59, "Nb_to_that_A": 2.59, "over_the_lowest_form_eV": {"r²SCAN": 0.61}}, {"form": "H", "Nb": {"height_A": 1.3, "neighbours_A": {"Mo": [2.73, 2.74, 2.74, 2.75, 2.76, 2.76, 2.78, 2.79, 3.16, 3.16, 3.17, 3.18, 3.18]}, "next_atom_beyond_those_A": 3.78, "Voronoi_volume_A3": 16.3, "from_the_nearest_Mo_site_A": 0.06, "Bader_charge_e": 0.65}, "emptiest_Mo_site_before_it_was_emptied": {"height_A": 2.61, "neighbours_A": {"Mo": [2.71, 2.71, 2.72, 2.73, 2.73, 2.73, 2.73, 2.76, 3.14, 3.14, 3.14, 3.14, 3.15, 3.19]}, "next_atom_beyond_those_A": 4.44, "Voronoi_volume_A3": 15.6}, "nearest_atom_to_that_site_now_A": 2.63, "Nb_to_that_A": 4.6, "over_the_lowest_form_eV": {"r²SCAN": 0.66}}], "lowest_form_over_the_lowest_state_of_Nb_here_eV": {"r²SCAN": 2.57, "PBEsol": 2.54, "RPBE": 2.34}, "main_hops": [{"hop": 1, "between_forms": ["B", "D"], "atoms_that_move_A": [["Nb", 2.39]], "Nb_at_the_top": {"height_A": 1.29, "neighbours_A": {"Mo": [2.68, 2.68, 2.69, 2.8, 2.8, 2.84, 3.07, 3.16, 3.16]}, "next_atom_beyond_those_A": 3.63, "Voronoi_volume_A3": 19.7, "Bader_charge_e": 0.69}, "top_over_its_two_ends_eV": {"r²SCAN": [0.79, 0.76]}, "top_over_the_lowest_form_eV": {"r²SCAN": 0.92}}, {"hop": 2, "between_forms": ["G", "C"], "atoms_that_move_A": [["Nb", 2.49]], "Nb_at_the_top": {"height_A": 1.82, "neighbours_A": {"Mo": [2.67, 2.7, 2.72, 2.73, 2.74, 2.75]}, "next_atom_beyond_those_A": 3.21, "Voronoi_volume_A3": 19.7, "Bader_charge_e": 0.69}, "top_over_its_two_ends_eV": {"r²SCAN": [0.63, 1.07]}, "top_over_the_lowest_form_eV": {"r²SCAN": 1.23}}, {"hop": 3, "between_forms": ["B", "one that isn't listed"], "atoms_that_move_A": [["Mo", 2.42]], "Mo_at_the_top": {"height_A": 0.33, "neighbours_A": {"Mo": [2.61, 2.61, 2.77, 2.77, 2.79, 3.01, 3.22, 3.22], "Nb": [3.05]}, "next_atom_beyond_those_A": 3.37, "Voronoi_volume_A3": 19.8, "Bader_charge_e": 0.1}, "top_over_the_lowest_form_eV": {"r²SCAN": 1.36}}, {"hop": 4, "between_forms": ["F", "D"], "atoms_that_move_A": [["Mo", 2.42]], "Mo_at_the_top": {"height_A": 0.26, "neighbours_A": {"Mo": [2.59, 2.59, 2.8, 2.8, 2.98, 3.06, 3.28, 3.28, 3.31], "Nb": [2.87]}, "next_atom_beyond_those_A": 3.64, "Voronoi_volume_A3": 19.9, "Bader_charge_e": 0.1}, "top_over_its_two_ends_eV": {"r²SCAN": [1.16, 1.26]}, "top_over_the_lowest_form_eV": {"r²SCAN": 1.43}}, {"hop": 5, "between_forms": ["one that isn't listed", "one that isn't listed"], "atoms_that_move_A": [["Mo", 1.24]], "Mo_at_the_top": {"height_A": 1.76, "neighbours_A": {"Mo": [2.63, 2.67, 2.7, 2.71, 2.74, 2.74]}, "next_atom_beyond_those_A": 3.13, "Voronoi_volume_A3": 19.1, "Bader_charge_e": 0.08}, "top_over_the_lowest_form_eV": {"r²SCAN": 1.43}}, {"hop": 6, "between_forms": ["one that isn't listed", "one that isn't listed"], "atoms_that_move_A": [["Mo", 1.39]], "Mo_at_the_top": {"height_A": 2.06, "neighbours_A": {"Mo": [2.64, 2.67, 2.69, 2.7, 2.7, 2.72]}, "next_atom_beyond_those_A": 3.16, "Voronoi_volume_A3": 19.1, "Bader_charge_e": 0.08}, "top_over_the_lowest_form_eV": {"r²SCAN": 1.43}}, {"hop": 7, "between_forms": ["one that isn't listed", "G"], "atoms_that_move_A": [["Mo", 2.61]], "Mo_at_the_top": {"height_A": 2.09, "neighbours_A": {"Mo": [2.64, 2.67, 2.69, 2.7, 2.7, 2.73]}, "next_atom_beyond_those_A": 3.14, "Voronoi_volume_A3": 19.1, "Bader_charge_e": 0.08}, "top_over_the_lowest_form_eV": {"r²SCAN": 1.48}}, {"hop": 8, "between_forms": ["H", "E"], "atoms_that_move_A": [["Mo", 2.63]], "Mo_at_the_top": {"height_A": 1.76, "neighbours_A": {"Mo": [2.64, 2.67, 2.69, 2.69, 2.73, 2.75]}, "next_atom_beyond_those_A": 3.13, "Voronoi_volume_A3": 19.1, "Bader_charge_e": 0.09}, "top_over_its_two_ends_eV": {"r²SCAN": [0.85, 1.32]}, "top_over_the_lowest_form_eV": {"r²SCAN": 1.51}}], "lowest_route_along_[1-10]": {"hops_in_a_repeat": 16, "repeat_A": {"[1-10]": 4.46, "[11-1]": 0.0}, "highest_hop": 8, "migration_barrier_eV": {"r²SCAN": 1.51, "PBEsol": 1.43, "RPBE": 1.36}}, "lowest_route_along_[11-1]": {"hops_in_a_repeat": 5, "repeat_A": {"[1-10]": 0.0, "[11-1]": 2.73}, "highest_hop": 4, "migration_barrier_eV": {"r²SCAN": 1.43, "PBEsol": 1.29, "RPBE": 1.24}}}, {"defect": "Nb as an interstitial, or on a site beside an interstitial Mo atom", "not_calculated": "The learned potential put this defect's forms, and any routes that it found, over 1 eV above another's."}], "result": {"in the perfect crystal": {"carried_in_r²SCAN_by": "Nb in place of Mo, with one Mo vacancy", "activation_energy_eV": {"r²SCAN": 4.44, "PBEsol": 4.26, "RPBE": 3.98}}, "along [1-10]": {"carried_in_r²SCAN_by": "Nb in place of Mo, with one Mo vacancy", "activation_energy_eV": {"r²SCAN": 4.08, "PBEsol": 3.97, "RPBE": 3.7}}, "along [11-1]": {"carried_in_r²SCAN_by": "Nb in place of Mo, with one Mo vacancy", "activation_energy_eV": {"r²SCAN": 4.0, "PBEsol": 3.83, "RPBE": 3.58}}, "segregation_energy_eV_negative_if_bound": {"r²SCAN": 0.04, "PBEsol": 0.05, "RPBE": 0.04}, "easiest_top_over_the_lowest_state_in_the_perfect_crystal_eV": {"r²SCAN": 4.03, "PBEsol": 3.88, "RPBE": 3.63}, "easiest_direction_less_the_perfect_crystal_eV": {"r²SCAN": -0.44, "PBEsol": -0.42, "RPBE": -0.4}, "agreement": "The methods agree on the sign. In r²SCAN, PBEsol and RPBE the activation energy is lower along the boundary. They span 0.04 eV, or 9% of the largest.", "with_the_segregation_energy_counted": {"about": "That difference plus the segregation energy is the change in the activation energy of the flux of Nb, while it's dilute and in equilibrium with the perfect crystal. A strongly bound one soon fills its sites, and then gains less.", "easiest_direction_less_the_perfect_crystal_eV": {"r²SCAN": -0.41, "PBEsol": -0.37, "RPBE": -0.36}, "agreement": "The methods agree on the sign. In r²SCAN, PBEsol and RPBE that flux has a lower activation energy along the boundary. They span 0.05 eV, or 12% of the largest."}, "log10_rates": {"about": "The common logarithm of (kT/h) exp(−E/kT), per second, with that activation energy as E. The prefactor is assumed, and entropies and correlation are left out, so it may be off by a few powers of ten.", "at_100_C": {"easiest direction": {"r²SCAN": -41.1, "PBEsol": -38.8, "RPBE": -35.5, "spread": 5.6}, "perfect crystal": {"r²SCAN": -47.1, "PBEsol": -44.6, "RPBE": -40.9, "spread": 6.2}}, "at_400_C": {"easiest direction": {"r²SCAN": -16.8, "PBEsol": -15.5, "RPBE": -13.7, "spread": 3.1}, "perfect crystal": {"r²SCAN": -20.1, "PBEsol": -18.7, "RPBE": -16.7, "spread": 3.4}}}}, "structures": {"of": "Nb in place of Mo, with one Mo vacancy, at the boundary, relaxed in r²SCAN", "cell_A": [[8.9117, 0.0, 0.0], [4.4559, 8.186, 0.0], [0.0, 0.0, 25.8702]], "boundary_at_z_A": 12.94, "symbols": "Mo Mo Mo Mo Mo Mo Mo Mo Mo Mo Mo Mo Mo Mo Mo Mo Mo Mo Mo Mo Mo Mo Mo Mo Mo Mo Mo Mo Mo Mo Mo Mo Mo Mo Mo Mo Mo Mo Mo Mo Mo Mo Mo Mo Mo Mo Mo Mo Mo Mo Mo Mo Mo Mo Mo Mo Mo Mo Mo Mo Mo Mo Mo Mo Mo Mo Mo Mo Mo Mo Mo Mo Mo Mo Mo Mo Mo Mo Mo Mo Mo Mo Mo Mo Mo Mo Mo Mo Mo Mo Mo Mo Mo Mo Mo Mo Mo Mo Mo Mo Mo Mo Mo Mo Mo Mo Mo Mo Mo Mo Mo Mo Mo Mo Mo Mo Mo Mo Nb", "lowest_form_A": [[2.23, 0.47, 0.0], [0.0, 2.27, 1.36], [0.0, 2.27, 24.51], [6.68, 0.47, 0.0], [4.46, 2.27, 1.36], [4.46, 2.27, 24.51], [6.68, 3.2, 0.0], [4.46, 5.0, 1.36], [4.46, 5.0, 24.51], [6.68, 5.92, 0.0], [4.46, 7.73, 1.36], [4.46, 7.73, 24.51], [11.14, 3.2, 0.0], [8.91, 5.0, 1.36], [8.91, 5.0, 24.51], [11.14, 5.92, 0.0], [8.91, 7.73, 1.36], [8.91, 7.73, 24.51], [2.23, 1.37, 2.62], [-0.0, 0.45, 3.91], [2.22, 2.27, 5.19], [-0.0, 1.36, 6.48], [2.22, 0.46, 7.78], [-0.0, 2.27, 9.09], [2.21, 1.36, 10.34], [2.25, 2.27, 12.98], [2.21, 1.35, 15.52], [-0.0, 2.25, 16.78], [2.23, 0.46, 18.1], [-0.0, 1.37, 19.4], [2.22, 2.27, 20.68], [-0.0, 0.44, 21.96], [2.23, 1.37, 23.25], [6.68, 1.37, 2.62], [4.45, 0.45, 3.9], [6.68, 2.27, 5.19], [4.45, 1.37, 6.48], [6.68, 0.46, 7.78], [4.45, 2.28, 9.06], [6.69, 1.36, 10.34], [4.45, 0.46, 11.59], [6.64, 2.27, 12.97], [4.45, 0.45, 14.32], [6.69, 1.35, 15.52], [4.45, 2.28, 16.82], [6.68, 0.46, 18.1], [4.45, 1.36, 19.39], [6.68, 2.27, 20.68], [4.45, 0.45, 21.97], [6.68, 1.37, 23.25], [6.68, 4.1, 2.62], [4.46, 3.18, 3.9], [6.68, 5.0, 5.19], [4.45, 4.09, 6.48], [6.68, 3.19, 7.77], [4.45, 5.01, 9.05], [6.68, 4.09, 10.33], [4.45, 3.18, 11.58], [6.67, 5.0, 12.95], [4.45, 3.22, 14.29], [6.68, 4.08, 15.55], [4.45, 5.01, 16.82], [6.69, 3.19, 18.1], [4.45, 4.09, 19.39], [6.68, 5.0, 20.68], [4.45, 3.17, 21.96], [6.68, 4.1, 23.26], [6.68, 6.83, 2.62], [4.45, 5.9, 3.9], [6.68, 7.73, 5.19], [4.45, 6.83, 6.48], [6.68, 5.92, 7.77], [4.45, 7.73, 9.07], [6.66, 6.82, 10.35], [4.45, 5.91, 11.6], [6.73, 7.7, 12.95], [4.45, 5.97, 14.29], [6.65, 6.82, 15.54], [4.45, 7.74, 16.81], [6.68, 5.92, 18.11], [4.45, 6.83, 19.38], [6.68, 7.73, 20.68], [4.45, 5.9, 21.97], [6.68, 6.83, 23.26], [11.14, 4.1, 2.62], [8.91, 3.18, 3.9], [11.14, 5.0, 5.19], [8.91, 4.09, 6.48], [11.13, 3.19, 7.77], [8.91, 5.02, 9.05], [11.14, 4.09, 10.33], [8.9, 3.23, 11.6], [11.13, 5.0, 12.95], [8.9, 3.15, 14.29], [11.13, 4.08, 15.55], [8.91, 5.01, 16.82], [11.13, 3.19, 18.1], [8.91, 4.09, 19.38], [11.14, 5.0, 20.68], [8.91, 3.18, 21.97], [11.14, 4.1, 23.26], [11.14, 6.83, 2.62], [8.91, 5.9, 3.9], [11.14, 7.73, 5.19], [8.91, 6.83, 6.48], [11.14, 5.92, 7.77], [8.91, 7.74, 9.05], [11.14, 6.82, 10.35], [8.9, 5.92, 11.57], [11.07, 7.7, 12.95], [8.9, 5.88, 14.29], [11.16, 6.82, 15.54], [8.91, 7.72, 16.82], [11.14, 5.92, 18.1], [8.91, 6.82, 19.4], [11.14, 7.73, 20.68], [8.91, 5.9, 21.96], [11.14, 6.83, 23.26], [-0.01, 0.49, 11.8]], "top_of_the_easiest_route_A": [[2.23, 0.47, 0.0], [0.0, 2.27, 1.36], [0.0, 2.27, 24.51], [6.68, 0.47, 0.0], [4.46, 2.27, 1.36], [4.46, 2.27, 24.51], [6.68, 3.2, 0.0], [4.46, 5.0, 1.36], [4.46, 5.0, 24.51], [6.68, 5.92, 0.0], [4.46, 7.73, 1.36], [4.46, 7.73, 24.51], [11.14, 3.2, 0.0], [8.91, 5.0, 1.36], [8.91, 5.0, 24.51], [11.14, 5.92, 0.0], [8.91, 7.73, 1.36], [8.91, 7.73, 24.51], [2.23, 1.38, 2.62], [-0.0, 0.46, 3.91], [2.23, 2.3, 5.19], [-0.0, 1.39, 6.49], [2.22, 0.49, 7.77], [-0.0, 2.34, 9.05], [2.24, 1.4, 10.32], [2.25, 2.23, 12.96], [-0.01, 0.39, 14.33], [2.23, 1.32, 15.55], [-0.0, 2.26, 16.82], [2.22, 0.43, 18.1], [-0.0, 1.34, 19.38], [2.23, 2.26, 20.68], [-0.0, 0.44, 21.97], [2.23, 1.36, 23.26], [6.68, 1.38, 2.62], [4.45, 0.46, 3.91], [6.68, 2.29, 5.19], [4.45, 1.39, 6.49], [6.68, 0.49, 7.77], [4.45, 2.31, 9.05], [6.66, 1.4, 10.32], [4.45, 0.5, 11.57], [6.65, 2.23, 12.96], [4.45, 0.42, 14.3], [6.67, 1.32, 15.55], [4.45, 2.25, 16.82], [6.68, 0.43, 18.1], [4.45, 1.34, 19.38], [6.68, 2.26, 20.68], [4.45, 0.44, 21.97], [6.68, 1.36, 23.26], [6.68, 4.11, 2.62], [4.45, 3.19, 3.91], [6.68, 5.02, 5.19], [4.45, 4.13, 6.49], [6.68, 3.22, 7.77], [4.45, 5.04, 9.09], [6.63, 4.14, 10.36], [4.45, 3.23, 11.59], [6.73, 4.9, 12.95], [4.45, 3.21, 14.29], [6.65, 4.06, 15.54], [4.45, 4.97, 16.82], [6.68, 3.16, 18.1], [4.45, 4.08, 19.38], [6.68, 4.98, 20.68], [4.45, 3.16, 21.97], [6.68, 4.09, 23.25], [6.68, 6.84, 2.62], [4.45, 5.92, 3.91], [6.68, 7.75, 5.19], [4.45, 6.85, 6.49], [6.68, 5.95, 7.78], [4.45, 7.75, 9.07], [6.65, 6.84, 10.36], [4.45, 6.09, 12.68], [6.73, 7.69, 12.96], [6.64, 6.75, 15.51], [4.45, 7.68, 16.79], [6.68, 5.9, 18.09], [4.45, 6.8, 19.4], [6.68, 7.71, 20.68], [4.45, 5.89, 21.96], [6.68, 6.82, 23.25], [11.14, 4.11, 2.62], [8.91, 3.19, 3.91], [11.14, 5.02, 5.2], [8.91, 4.12, 6.47], [11.14, 3.22, 7.77], [8.91, 5.05, 9.05], [11.18, 4.14, 10.36], [8.9, 3.29, 11.56], [11.08, 4.9, 12.95], [8.9, 3.11, 14.28], [11.16, 4.06, 15.54], [8.91, 4.97, 16.81], [11.13, 3.16, 18.1], [8.91, 4.08, 19.4], [11.14, 4.98, 20.68], [8.91, 3.16, 21.96], [11.14, 4.09, 23.25], [11.14, 6.84, 2.62], [8.91, 5.92, 3.91], [11.14, 7.75, 5.19], [8.91, 6.85, 6.48], [11.14, 5.95, 7.78], [8.91, 7.76, 9.05], [11.16, 6.84, 10.36], [8.91, 5.95, 11.56], [11.08, 7.69, 12.96], [8.9, 5.86, 14.3], [11.17, 6.75, 15.51], [8.91, 7.7, 16.82], [11.14, 5.9, 18.09], [8.91, 6.8, 19.38], [11.14, 7.71, 20.68], [8.91, 5.89, 21.97], [11.14, 6.82, 23.25], [-0.01, 0.57, 11.61]]}, "run_times": ["search for forms and paths on the learned potential PET-MAD, 17 runs (119 to 129 atoms): 2 to 3,672 s each on 8 vCPUs (AMD EPYC, Intel Xeon).", "search for forms and paths on the learned potential PET-MAD, 2 runs (119 to 121 atoms): 693 to 2,757 s each on 16 vCPUs (AMD EPYC, Intel Xeon).", "r²SCAN relaxations of forms, paths and saddles in the DFT code, 40 runs (119 to 128 atoms): 227 to 2,039 s each on 8 vCPUs (AMD EPYC, AMD EPYC 9755, Intel Xeon, Intel Xeon 6975P-C).", "r²SCAN single point, with a search for lower electronic states, in the DFT code, 4 runs (120 to 128 atoms): 265 to 1,103 s each on 16 vCPUs (AMD EPYC, AMD EPYC 9755).", "PBEsol stresses of the perfect crystal, for its lattice, in the DFT code (1 atoms): 5 s on 16 vCPUs (AMD EPYC).", "PBEsol single point, with a search for lower electronic states, in the DFT code, 10 runs (119 to 128 atoms): 19 to 34 s each on one H100.", "RPBE stresses of the perfect crystal, for its lattice, in the DFT code (1 atoms): 4 s on 16 vCPUs (AMD EPYC).", "RPBE single point, with a search for lower electronic states, in the DFT code, 10 runs (119 to 128 atoms): 16 to 25 s each on one H100.", "r²SCAN single point, with a search for lower electronic states, in the DFT code, 23 runs (119 to 128 atoms): 33 to 51 s each on one H100.", "r²SCAN single point, with a search for lower electronic states, in the DFT code (120 atoms): 39 s on one H200.", "PBEsol single point, with a search for lower electronic states, in the DFT code (120 atoms): 22 s on one H200.", "RPBE single point, with a search for lower electronic states, in the DFT code (120 atoms): 23 s on one H200.", "PBEsol single point, with a search for lower electronic states, in the DFT code (128 atoms): 143 s on 16 vCPUs (AMD EPYC).", "RPBE single point, with a search for lower electronic states, in the DFT code (128 atoms): 108 s on 16 vCPUs (AMD EPYC)."]}